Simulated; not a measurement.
{"formula": "Na2Sn(PO4)2", "space_group": "P-3", "property": "band gap", "method": {"name": "HSE06, without phonons or spin–orbit coupling, but for the values that name the coupling", "program": "dft", "known_error": "In our tests on crystals other than halides to which it gave 4 to 6 eV, HSE06 missed 14 measured band gaps by 0.4 eV on average, nearly always too narrow, and 28 edges of absorption by as much, either way."}, "notes": ["HSE06's band edges were sought on its k-mesh, at points where the ground state's bands lie at or near their edges, and where its own levels pointed to a narrower gap. So a place that symmetry doesn't fix is usually taken from those bands, and is only rough.", "The change that spin–orbit coupling makes to the gap is from HSE06 made self-consistent with it.", "Coordinates of k are in the reciprocal axes of the conventional cell."], "structure": {"cell": {"a": 4.872, "c": 8.428}, "sites": [["Na", "2d", "1/3", "2/3", 0.3518], ["Sn", "1a", 0, 0, 0], ["P", "2d", "1/3", "2/3", 0.7934], ["O", "2d", "1/3", "2/3", 0.6151], ["O", "6g", 0.0446, 0.3567, 0.855]], "relaxed_in": "r²SCAN", "starting_structure": "a guess, made by putting other elements into another crystal's structure, and relaxing or resizing it with learned potentials"}, "values": {"band_gap_eV": 5.82, "gap_type": "indirect", "valence_top_at": "A", "conduction_bottom_at": "Γ", "least_direct_gap_eV": 5.98, "least_direct_gap_at": "near k = (0, 0, 0.07)", "band_gap_with_spin_orbit_eV": 5.82, "least_direct_gap_with_spin_orbit_eV": 5.98}, "ground_state": {"method": "r²SCAN", "program": "dft", "energy_above_hull_meV_per_atom": 0, "band_gap_eV": 4.69, "band_gap_with_spin_orbit_eV": 4.69, "magnetic_order": "none"}, "run_times": {"this_property": ["HSE06 single point with band energies, 2 runs (13 atoms): 6 s (32 k-points, bands at 1 k-point) and 16 s (36 k-points, bands at 3 k-points) on 16 vCPUs.", "HSE06+SOC single point with band energies (13 atoms, 32 k-points, bands at 1 k-point): 47 s on 16 vCPUs (AMD EPYC).", "Together these used 18 vCPU-minutes."]}}